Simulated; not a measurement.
{"material": "Pm-3m YPd₃(111) on Fm-3m Mg₂Si(111)", "family": "metals on semiconductors and insulators", "design": {"substrate": "Mg2Si", "film": "YPd3", "fit": 1}, "method": "One abrupt interface between two stoichiometric slabs in vacuum, at 0 K, with the film strained to the substrate. Indices are on the axes of each space group's standard setting. Each crystal was relaxed beforehand in r²SCAN+rVV10 in VASP. The learned potential PET-MAD ranked its faces and endings, and with D3 chose the arrangement, and but for magnetic metals and some other magnets set the film's thinning and inner displacements and each slab's far face, which DFT holds as they are. r²SCAN+rVV10 in our DFT code (PAW, 480 eV, dipole correction) relaxed up to 6 Å on each side of the interface, and the same atoms of each slab alone, for up to three pairs of endings. The values are those of the pair with the highest work of separation less the cost of its two cuts, which is the potential's less what the bare slabs gain in DFT. Band edges are those of the unstrained bulk crystals in HSE06, plus any spin–orbit shift from r²SCAN in VASP, lined up by the atoms' potentials in each slab's middle, and followed to the interface along any field there.", "check_against_measurements": {"summary": "The barriers were compared with published measurements on 249 pairs, whatever face was measured and with a pair's two barriers related by its measured gap, and were 0.45 eV off for electrons and 0.53 for holes (root mean square), with the largest misses on wide gaps. Their differences between two substrates under one metal beat predicting none, though for electrons only narrowly without the gaps of over 5 eV, but those between two metals on one substrate didn't: they were 0.44 eV off against 0.38, though 70% of those measured at 0.2 eV or more had the right sign. The works were compared with those of 62 pairs, mostly from liquid drops on ceramics or glass and then raised by 28% (the median by which the solid metals' calculated surface energies exceed their liquids' measured surface tensions), and were 0.76 J/m² too high on average, most of all on nitrides, SiC and diamond, and their differences were worse than predicting none (1.04 against 0.54 J/m²). The dipole is unchecked. Where two metals' barriers were calculated to differ by 0.65 eV or more, the measured difference was typically a third of that, so a ranking of metals is the calculation's, and may not hold in real contacts. The 25 electron barriers that were calculated at 0.6 eV or less, with 1.5 eV or more for holes, were 0.5 eV too low on average. About a fifth of the library was added after this comparison: most of its magnets, ordered alloys and semimetals, every crystal of over 24 atoms, and those with Pr, Nd or a noble gas. Eleven electron barriers with those metals, seven of them Cr's, were then 0.77 eV off, or 0.43 without Cr on BN, which was 2.2 eV too low. Three more were stopped unfinished.", "properties": {"electron barrier": {"bar": "missed, with an error in a change of substrate of 0.63 eV, against a bar of 0.40 and 1.31 for predicting no change", "least_change_taken_as_resolved": "0.65 eV"}, "hole barrier": {"bar": "missed, with an error in a change of substrate of 0.80 eV, against a bar of 0.40 and 1.71 for predicting no change", "least_change_taken_as_resolved": "0.8 eV"}}, "failed": {"a barrier's change between two metals on one substrate": "an error of 0.44 eV, against a bar of 0.40 and 0.38 for predicting no change", "work of separation": "an error in a change of 1.04 J/m², against a bar of 0.45 and 0.54 for predicting no change"}}, "known_limit": "Against measurements of liquid metals on crystals with a gap, this method's works of separation did worse than predicting no change. They are those of ideal, clean faces, and can be many times the measured ones, above all on diamond, SiC and nitrides. Our DFT code often warns that a k-mesh, which is shifted off Γ, lacks the crystal's symmetry. For 107 bulk crystals with that warning, the HSE06 gaps were within 0.1 eV of VASP's. Its effect on the slabs is untested.", "warnings": ["Nothing tests how far the two crystals would react in time, or whether this interface could be grown. Other faces, endings or oxygen contents can give very different values."], "caution": "Some of these results are doubtful; see the notes after them.", "substrate": {"formula": "Mg2Si", "space_group": "Fm-3m", "lattice_lengths_A": [6.322, 6.322, 6.322], "face": "(111)", "cells_in_the_ending": 1, "outer_planes_before_relaxing": "Mg, Si at 0.9 Å, Mg at 1.8 Å", "on_the_relaxed_bare_face": "each element's outermost atom lies at a depth of 0.0 Å for Mg and 0.7 Å for Si", "hse06_gap_eV": 0.54, "r2scan_rvv10_gap_without_spin_orbit_coupling_eV": 0.4, "spin_orbit_coupling_included": false, "bare_ionisation_energy_eV": 3.44, "bare_electron_affinity_eV": 2.9}, "film": {"formula": "YPd3", "space_group": "Pm-3m", "lattice_lengths_A": [4.083, 4.083, 4.083], "face": "(111)", "cells_in_the_ending": 1, "outer_planes_before_relaxing": "YPd₃, YPd₃ at 2.4 Å", "on_the_relaxed_bare_face": "each element's outermost atom lies at a depth of 0.0 Å for Y and 0.1 Å for Pd", "note": "The lattice lengths are the unstrained crystal's, and the bare levels the strained film's.", "bare_work_function_eV": 4.12}, "fit": "4 cells of YPd₃(111) on 7 of Mg₂Si(111), with [1-10] along [2-31], in 121.1 Å² and 227 atoms; the film is strained by +2.4% and +2.4% in the plane and −1.8% along its normal", "values": {"electron_barrier_eV": -0.01, "hole_barrier_eV": 0.55, "work_of_separation_J_per_m2": 1.88, "shortest_distance_across_A": 2.43, "interface_dipole_eV": 1.24}, "standard_errors": {"electron_barrier_eV": 0.2, "hole_barrier_eV": 0.2, "interface_dipole_eV": 0.2}, "definitions": {"electron_barrier_eV": "The substrate's conduction edge less the Fermi level.", "hole_barrier_eV": "The Fermi level less the substrate's valence edge.", "work_of_separation_J_per_m2": "The energy to part the interface into two relaxed slabs, with the film still strained.", "shortest_distance_across_A": "The shortest distance between an atom of the substrate and one of the film.", "interface_dipole_eV": "How far joining raises the film's levels against the substrate's, from where a common vacuum level puts them.", "standard_errors": "Rough allowances for tied endings, a field in a slab, charge in r²SCAN's bands or a semimetal's gap on the k-mesh. They aren't statistical, and leave out the method's own error."}, "search": ["the learned potential PET-MAD, with D3's dispersion, relaxed 32 placings, and has a work of separation of 2.02 J/m² for this one", "Mg₂Si ends, before relaxing and in one cell of its face, in Mg, Si at 0.9 Å, Mg at 1.8 Å", "YPd₃ ends, before relaxing and in one cell of its face, in YPd₃, YPd₃ at 2.4 Å"], "other_endings": [], "bonding": "shortest distance across 2.43 Å (Pd–Si, the film's atom first); contacts within 1.17 times their covalent radii and 0.7 Å of both atoms' shortest: Pd–Si 9.9 per nm² at 2.43–2.87 Å, Pd–Mg 17.3 per nm² at 2.45–3.05 Å, Y–Mg 2.5 per nm² at 2.95–3.03 Å, Y–Si 0.8 per nm² at 2.98 Å", "structure": {"cell_A": [[-2.235, 11.614, 0.0], [-8.94, -7.743, 0.0], [0.0, 0.0, 48.0]], "symbols": "Mg Si Mg Mg Si Mg Mg Si Mg Mg Si Mg Mg Si Mg Mg Si Mg Mg Si Mg Mg Si Mg Mg Si Mg Mg Si Mg Mg Si Mg Mg Si Mg Mg Si Mg Mg Si Mg Mg Si Mg Mg Si Mg Mg Si Mg Mg Si Mg Mg Si Mg Mg Si Mg Mg Si Mg Mg Si Mg Mg Si Mg Mg Si Mg Mg Si Mg Mg Si Mg Mg Si Mg Mg Si Mg Mg Si Mg Mg Si Mg Mg Si Mg Mg Si Mg Mg Si Mg Mg Si Mg Mg Si Mg Mg Si Mg Mg Si Mg Mg Si Mg Mg Si Mg Mg Si Mg Mg Si Mg Mg Si Mg Mg Si Mg Mg Si Mg Mg Si Mg Mg Si Mg Mg Si Mg Mg Si Mg Mg Si Mg Y Pd Pd Pd Y Pd Pd Pd Y Pd Pd Pd Y Pd Pd Pd Y Pd Pd Pd Y Pd Pd Pd Y Pd Pd Pd Y Pd Pd Pd Y Pd Pd Pd Y Pd Pd Pd Y Pd Pd Pd Y Pd Pd Pd Y Pd Pd Pd Y Pd Pd Pd Y Pd Pd Pd Y Pd Pd Pd Y Pd Pd Pd Y Pd Pd Pd Y Pd Pd Pd Y Pd Pd Pd", "substrate_atoms": 147, "positions_from_the_learned_potential_A": [[-6.71, -1.29, 6.83], [-6.71, -3.87, 7.51], [-4.47, -2.58, 8.5], [-6.7, -3.87, 10.28], [-4.47, -2.58, 11.22], [-6.71, -1.29, 12.11], [-4.47, -2.58, 13.94], [-6.71, -1.29, 14.85], [-6.71, -3.87, 15.76], [-6.71, -1.29, 17.59], [-6.71, -3.87, 18.5], [-4.47, -2.58, 19.41], [-6.71, -3.87, 21.24], [-4.47, -2.58, 22.15], [-6.71, -1.29, 23.06], [-4.47, -2.58, 24.89], [-6.69, -1.32, 25.75], [-6.74, -3.91, 26.74], [-6.79, -1.37, 28.41], [-6.83, -3.9, 29.61], [-4.56, -2.66, 29.61], [-8.94, 2.58, 6.83], [-8.94, 0.0, 7.51], [-6.7, 1.29, 8.5], [-8.94, 0.0, 10.28], [-6.7, 1.29, 11.22], [-8.94, 2.58, 12.11], [-6.71, 1.29, 13.94], [-8.94, 2.58, 14.85], [-8.94, 0.0, 15.76], [-8.94, 2.58, 17.59], [-8.94, 0.0, 18.5], [-6.71, 1.29, 19.41], [-8.94, 0.0, 21.24], [-6.71, 1.29, 22.15], [-8.94, 2.58, 23.06], [-6.71, 1.29, 24.89], [-8.92, 2.61, 25.75], [-8.93, -0.0, 26.53], [-8.85, 2.49, 28.38], [-8.94, -0.02, 29.14], [-6.69, 1.08, 29.92], [-4.47, 2.58, 6.83], [-4.47, 0.0, 7.51], [-2.23, 1.29, 8.5], [-4.47, 0.0, 10.28], [-2.23, 1.29, 11.22], [-4.47, 2.58, 12.11], [-2.24, 1.29, 13.94], [-4.47, 2.58, 14.85], [-4.47, 0.0, 15.76], [-4.47, 2.58, 17.59], [-4.47, 0.0, 18.5], [-2.24, 1.29, 19.41], [-4.47, 0.0, 21.24], [-2.24, 1.29, 22.15], [-4.47, 2.58, 23.06], [-2.24, 1.29, 24.89], [-4.47, 2.57, 25.84], [-4.49, -0.04, 26.77], [-4.37, 2.42, 28.58], [-4.38, -0.06, 29.61], [-2.18, 1.35, 30.71], [-6.71, 6.45, 6.83], [-6.71, 3.87, 7.51], [-4.47, 5.16, 8.5], [-6.7, 3.87, 10.28], [-4.47, 5.16, 11.22], [-6.71, 6.45, 12.11], [-4.47, 5.16, 13.94], [-6.71, 6.45, 14.85], [-6.71, 3.87, 15.76], [-6.71, 6.45, 17.59], [-6.71, 3.87, 18.5], [-4.47, 5.16, 19.41], [-6.71, 3.87, 21.24], [-4.47, 5.16, 22.15], [-6.71, 6.45, 23.06], [-4.47, 5.16, 24.89], [-6.71, 6.45, 25.74], [-6.66, 3.88, 26.81], [-6.73, 6.54, 28.35], [-6.66, 3.72, 29.74], [-4.56, 5.26, 29.39], [-8.94, -5.16, 6.83], [-8.94, -7.74, 7.51], [-8.94, 5.16, 8.5], [-11.17, 3.87, 10.28], [-8.94, 5.16, 11.22], [-8.94, -5.16, 12.11], [-8.94, 5.16, 13.94], [-8.94, -5.16, 14.85], [0.0, 0.0, 15.76], [-8.94, -5.16, 17.59], [0.0, 0.0, 18.5], [-8.94, 5.16, 19.41], [0.0, 0.0, 21.24], [-8.94, 5.16, 22.15], [-8.94, -5.16, 23.06], [-8.94, 5.16, 24.89], [-8.96, -5.16, 25.82], [-11.14, 3.88, 26.75], [-9.11, -5.16, 28.54], [-8.9, -7.66, 29.57], [-8.81, 5.13, 29.42], [-2.23, 6.45, 6.83], [-2.23, 3.87, 7.51], [-8.94, -2.58, 8.5], [-2.23, 3.87, 10.28], [-8.94, -2.58, 11.22], [-2.24, 6.45, 12.11], [-8.94, -2.58, 13.94], [-2.24, 6.45, 14.85], [-2.24, 3.87, 15.76], [-2.24, 6.45, 17.59], [-2.24, 3.87, 18.5], [-8.94, -2.58, 19.41], [-2.24, 3.87, 21.24], [-8.94, -2.58, 22.15], [-2.24, 6.45, 23.06], [-8.94, -2.58, 24.89], [-2.26, 6.45, 25.73], [-2.27, 3.89, 26.74], [-2.2, 6.55, 28.33], [-2.34, 3.89, 29.56], [-9.09, -2.51, 29.95], [-2.23, -1.29, 6.83], [-4.47, 7.74, 7.51], [-2.23, 9.03, 8.5], [-4.47, 7.74, 10.28], [-2.23, 9.03, 11.22], [-2.24, -1.29, 12.11], [-2.24, 9.03, 13.94], [-2.24, -1.29, 14.85], [-4.47, 7.74, 15.76], [-2.24, -1.29, 17.59], [-4.47, 7.74, 18.5], [-2.24, 9.03, 19.41], [-4.47, 7.74, 21.24], [-2.24, 9.03, 22.15], [-2.24, -1.29, 23.06], [-2.24, 9.03, 24.89], [-2.23, -1.28, 25.83], [-4.49, 7.78, 26.76], [-2.16, -1.15, 28.56], [-4.4, 7.84, 29.63], [-2.09, 9.11, 29.93], [-7.79, 3.29, 41.17], [-4.44, -0.58, 41.11], [-5.0, 2.31, 41.11], [-7.23, 0.39, 41.11], [-8.91, 0.06, 38.87], [-6.68, 2.01, 38.86], [-6.12, -0.92, 38.86], [-9.45, 2.97, 38.86], [-5.56, 0.7, 36.56], [-8.91, 4.57, 36.56], [-8.35, 1.67, 36.56], [-6.11, 3.61, 36.56], [-7.9, 3.36, 34.26], [-4.4, -0.58, 34.29], [-5.0, 2.33, 34.28], [-7.2, 0.4, 34.24], [-8.91, 0.04, 32.11], [-6.81, 2.19, 32.11], [-6.08, -1.16, 31.3], [-9.19, 3.07, 31.06], [-6.67, -2.52, 41.17], [-5.56, 5.23, 41.11], [-6.12, 8.12, 41.11], [-8.35, 6.19, 41.11], [-7.79, -5.75, 38.87], [-5.57, -3.8, 38.86], [-7.24, 4.88, 38.86], [-8.33, -2.84, 38.86], [-6.67, 6.51, 36.56], [-7.79, -1.23, 36.56], [-7.23, -4.14, 36.56], [-5.0, -2.2, 36.56], [-6.54, -2.48, 34.3], [-5.6, 5.22, 34.19], [-6.1, 8.1, 34.18], [-8.35, 6.21, 34.19], [-7.95, -5.71, 32.0], [-5.57, -3.92, 31.76], [-7.19, 5.0, 31.76], [-8.11, -2.79, 32.19], [-3.32, 7.16, 41.17], [-8.91, -4.45, 41.11], [-9.47, -1.56, 41.11], [-2.76, 4.26, 41.11], [-4.44, 3.93, 38.87], [-2.21, 5.88, 38.86], [-1.65, 2.95, 38.86], [-4.98, 6.84, 38.86], [-1.09, 4.57, 36.56], [-4.44, 8.44, 36.56], [-3.88, 5.54, 36.56], [-1.64, 7.48, 36.56], [-3.35, 7.01, 34.29], [-8.92, -4.46, 34.28], [-9.47, -1.58, 34.27], [-2.78, 4.22, 34.3], [-4.38, 3.83, 32.03], [-2.55, 6.09, 30.93], [-1.52, 3.62, 31.91], [-5.15, 6.89, 31.74], [-2.2, 1.35, 41.17], [-10.03, 1.36, 41.11], [-10.59, 4.25, 41.11], [-3.88, 10.06, 41.11], [-3.32, -1.88, 38.87], [-1.1, 0.07, 38.86], [-2.77, 8.76, 38.86], [-3.86, 1.03, 38.86], [-2.2, 10.38, 36.56], [-3.32, 2.64, 36.56], [-2.76, -0.27, 36.56], [-0.53, 1.67, 36.56], [-2.2, 1.36, 34.14], [-10.04, 1.36, 34.26], [-10.6, 4.29, 34.3], [-3.87, 10.06, 34.3], [-3.17, -1.74, 32.05], [-0.62, -0.38, 31.94], [-2.83, 8.52, 32.19], [-4.42, 0.9, 31.95]], "relaxed_positions_A": [[-6.71, -1.29, 6.83], [-6.71, -3.87, 7.51], [-4.47, -2.58, 8.5], [-6.7, -3.87, 10.28], [-4.47, -2.58, 11.22], [-6.71, -1.29, 12.11], [-4.47, -2.58, 13.94], [-6.71, -1.29, 14.85], [-6.71, -3.87, 15.76], [-6.71, -1.29, 17.59], [-6.71, -3.87, 18.5], [-4.47, -2.58, 19.41], [-6.71, -3.87, 21.24], [-4.47, -2.58, 22.15], [-6.71, -1.29, 23.06], [-4.47, -2.58, 24.89], [-6.69, -1.32, 25.77], [-6.74, -3.91, 26.78], [-6.78, -1.37, 28.45], [-6.83, -3.87, 29.72], [-4.54, -2.66, 29.64], [-8.94, 2.58, 6.83], [-8.94, 0.0, 7.51], [-6.7, 1.29, 8.5], [-8.94, 0.0, 10.28], [-6.7, 1.29, 11.22], [-8.94, 2.58, 12.11], [-6.71, 1.29, 13.94], [-8.94, 2.58, 14.85], [-8.94, 0.0, 15.76], [-8.94, 2.58, 17.59], [-8.94, 0.0, 18.5], [-6.71, 1.29, 19.41], [-8.94, 0.0, 21.24], [-6.71, 1.29, 22.15], [-8.94, 2.58, 23.06], [-6.71, 1.29, 24.89], [-8.92, 2.61, 25.76], [-8.93, -0.01, 26.53], [-8.84, 2.5, 28.41], [-8.94, -0.02, 29.16], [-6.69, 1.08, 29.93], [-4.47, 2.58, 6.83], [-4.47, 0.0, 7.51], [-2.23, 1.29, 8.5], [-4.47, 0.0, 10.28], [-2.23, 1.29, 11.22], [-4.47, 2.58, 12.11], [-2.24, 1.29, 13.94], [-4.47, 2.58, 14.85], [-4.47, 0.0, 15.76], [-4.47, 2.58, 17.59], [-4.47, 0.0, 18.5], [-2.24, 1.29, 19.41], [-4.47, 0.0, 21.24], [-2.24, 1.29, 22.15], [-4.47, 2.58, 23.06], [-2.24, 1.29, 24.89], [-4.47, 2.57, 25.85], [-4.48, -0.03, 26.79], [-4.38, 2.43, 28.61], [-4.38, -0.06, 29.65], [-2.18, 1.35, 30.77], [-6.71, 6.45, 6.83], [-6.71, 3.87, 7.51], [-4.47, 5.16, 8.5], [-6.7, 3.87, 10.28], [-4.47, 5.16, 11.22], [-6.71, 6.45, 12.11], [-4.47, 5.16, 13.94], [-6.71, 6.45, 14.85], [-6.71, 3.87, 15.76], [-6.71, 6.45, 17.59], [-6.71, 3.87, 18.5], [-4.47, 5.16, 19.41], [-6.71, 3.87, 21.24], [-4.47, 5.16, 22.15], [-6.71, 6.45, 23.06], [-4.47, 5.16, 24.89], [-6.71, 6.46, 25.78], [-6.66, 3.89, 26.84], [-6.72, 6.53, 28.41], [-6.67, 3.71, 29.81], [-4.56, 5.26, 29.42], [-8.94, -5.16, 6.83], [-8.94, -7.74, 7.51], [-8.94, 5.16, 8.5], [-11.17, 3.87, 10.28], [-8.94, 5.16, 11.22], [-8.94, -5.16, 12.11], [-8.94, 5.16, 13.94], [-8.94, -5.16, 14.85], [0.0, 0.0, 15.76], [-8.94, -5.16, 17.59], [0.0, 0.0, 18.5], [-8.94, 5.16, 19.41], [0.0, 0.0, 21.24], [-8.94, 5.16, 22.15], [-8.94, -5.16, 23.06], [-8.94, 5.16, 24.89], [-8.95, -5.16, 25.84], [-11.14, 3.87, 26.78], [-9.11, -5.16, 28.58], [-8.91, -7.65, 29.62], [-8.81, 5.14, 29.46], [-2.23, 6.45, 6.83], [-2.23, 3.87, 7.51], [-8.94, -2.58, 8.5], [-2.23, 3.87, 10.28], [-8.94, -2.58, 11.22], [-2.24, 6.45, 12.11], [-8.94, -2.58, 13.94], [-2.24, 6.45, 14.85], [-2.24, 3.87, 15.76], [-2.24, 6.45, 17.59], [-2.24, 3.87, 18.5], [-8.94, -2.58, 19.41], [-2.24, 3.87, 21.24], [-8.94, -2.58, 22.15], [-2.24, 6.45, 23.06], [-8.94, -2.58, 24.89], [-2.27, 6.45, 25.74], [-2.26, 3.89, 26.77], [-2.22, 6.56, 28.35], [-2.33, 3.88, 29.6], [-9.1, -2.5, 29.95], [-2.23, -1.29, 6.83], [-4.47, 7.74, 7.51], [-2.23, 9.03, 8.5], [-4.47, 7.74, 10.28], [-2.23, 9.03, 11.22], [-2.24, -1.29, 12.11], [-2.24, 9.03, 13.94], [-2.24, -1.29, 14.85], [-4.47, 7.74, 15.76], [-2.24, -1.29, 17.59], [-4.47, 7.74, 18.5], [-2.24, 9.03, 19.41], [-4.47, 7.74, 21.24], [-2.24, 9.03, 22.15], [-2.24, -1.29, 23.06], [-2.24, 9.03, 24.89], [-2.23, -1.28, 25.84], [-4.49, 7.78, 26.79], [-2.15, -1.15, 28.6], [-4.37, 7.85, 29.73], [-2.07, 9.13, 29.94], [-7.78, 3.29, 41.21], [-4.44, -0.58, 41.15], [-4.99, 2.31, 41.15], [-7.22, 0.39, 41.15], [-8.91, 0.06, 38.91], [-6.68, 2.01, 38.9], [-6.12, -0.92, 38.9], [-9.45, 2.97, 38.9], [-5.55, 0.7, 36.6], [-8.9, 4.57, 36.6], [-8.34, 1.67, 36.6], [-6.11, 3.61, 36.6], [-7.88, 3.35, 34.32], [-4.4, -0.59, 34.32], [-5.01, 2.32, 34.31], [-7.19, 0.4, 34.26], [-8.91, 0.04, 32.13], [-6.8, 2.19, 32.12], [-6.09, -1.18, 31.29], [-9.17, 3.08, 31.08], [-6.67, -2.52, 41.21], [-5.56, 5.23, 41.15], [-6.11, 8.12, 41.15], [-8.34, 6.19, 41.15], [-7.79, -5.75, 38.91], [-5.56, -3.8, 38.9], [-7.23, 4.88, 38.9], [-8.33, -2.84, 38.9], [-6.67, 6.51, 36.6], [-7.79, -1.23, 36.6], [-7.23, -4.14, 36.6], [-4.99, -2.2, 36.6], [-6.55, -2.49, 34.34], [-5.59, 5.21, 34.23], [-6.09, 8.1, 34.22], [-8.35, 6.2, 34.23], [-7.93, -5.74, 32.08], [-5.53, -3.92, 31.83], [-7.19, 4.99, 31.83], [-8.07, -2.82, 32.16], [-3.31, 7.16, 41.21], [-8.91, -4.45, 41.15], [-9.46, -1.56, 41.15], [-2.75, 4.26, 41.15], [-4.44, 3.93, 38.91], [-2.21, 5.88, 38.9], [-1.65, 2.95, 38.9], [-4.98, 6.84, 38.9], [-1.08, 4.57, 36.6], [-4.43, 8.44, 36.6], [-3.87, 5.54, 36.6], [-1.64, 7.48, 36.6], [-3.35, 7.02, 34.34], [-8.91, -4.45, 34.3], [-9.46, -1.61, 34.27], [-2.78, 4.22, 34.33], [-4.39, 3.84, 32.09], [-2.56, 6.09, 30.96], [-1.5, 3.64, 31.95], [-5.13, 6.85, 31.82], [-2.19, 1.35, 41.21], [-10.03, 1.36, 41.15], [-10.58, 4.25, 41.15], [-3.87, 10.06, 41.15], [-3.32, -1.88, 38.91], [-1.09, 0.07, 38.9], [-2.76, 8.76, 38.9], [-3.86, 1.03, 38.9], [-2.2, 10.38, 36.6], [-3.32, 2.64, 36.6], [-2.76, -0.27, 36.6], [-0.52, 1.67, 36.6], [-2.2, 1.35, 34.21], [-10.06, 1.36, 34.27], [-10.6, 4.28, 34.33], [-3.86, 10.05, 34.33], [-3.19, -1.75, 32.1], [-0.6, -0.41, 31.97], [-2.85, 8.51, 32.18], [-4.43, 0.9, 31.97]], "largest_force_eV_per_A": 0.011}, "notes_on_the_results": {"warnings": ["The Fermi level has reached r²SCAN's own conduction band, whose carriers hold it back, so the barriers are less sure. The edges are read just behind the relaxed atoms.", "A negative barrier's size isn't reliable, since the edges were corrected after the charge had settled, and the k-mesh misses the band's extremum. It means that there is little or no barrier, and that the other is about the gap."]}, "run_times": ["structure search with the learned potential PET-MAD and D3 (227 atoms): 248 s on 16 vCPUs (Intel Xeon).", "r²SCAN+rVV10 potentials and edges of a bulk crystal in our DFT code (3 atoms): 5 s on 16 vCPUs (AMD EPYC).", "HSE06 band edges of a bulk crystal in our DFT code (3 atoms): 7 s on 16 vCPUs (AMD EPYC).", "r²SCAN+rVV10 relaxation of a slab in our DFT code, 3 runs (80 to 227 atoms): 74 to 904 s each on 16 vCPUs (AMD EPYC).", "r²SCAN+rVV10 single point of a slab in our DFT code (227 atoms): 326 s on 60 vCPUs (AMD EPYC).", "r²SCAN+rVV10 single point of a slab in our DFT code, 2 runs (80 to 147 atoms): 117 to 298 s each on 16 vCPUs (AMD EPYC)."]}